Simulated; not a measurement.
{"property": "cleavage with guests", "host": "Mo", "host_structure": "bcc", "plane": "(1 0 0)", "guest": "Ga on Mo sites", "coverage": "2.52 per nm², which is 1 in 4 of the plane's own cells", "series": ["The cleavage of bcc Mo on (1 0 0), with guests on Mo sites, 1 in 4 cells", "The cleavage of bcc Mo on (1 0 0), with Ga on Mo sites"], "definition": "The guests lie in an ordered sheet at the cut. The work of separation is the energy to part the crystal at a cut, per unit area, and so is the sum of the two new faces' energies. The rigid one moves the two sides apart with no atom relaxed, and the traction is its slope with the opening. The relaxed work's change for each guest is the guest's energy on the new face less that in the crystal, which is the segregation energy in Rice and Wang's theory of embrittlement. A negative one weakens the crystal. The number of guests is fixed, as in a fast fracture, and every cell is neutral. The relaxed work takes them from their lowest form in the crystal to their lowest on a face, and the rigid one parts the crystal as it has relaxed around them. The rigid values are those of one cut. The cut one layer further along, or one that leaves the guests on the other half, can be weaker. Other defects of the same atoms in the crystal, such as an interstitial guest beside a vacancy, weren't searched, and may be lower. The z axis is the plane's normal, so a slab's upper face is (1 0 0).", "method": "r²SCAN in VASP 6.6.1 (a patched build), on 40 sites that are 15.8 Å thick, in a cell of 6.30 × 6.30 Å, with about 12.5 Å of vacuum once they're apart. The learned potential PET-MAD ranked the plane's cuts, of which r²SCAN's lowest was taken, and searched the clean faces for a reconstruction in this cell. It then relaxed the guest from the faces' outermost Mo sites, and from each sort of Mo site in the crystal, in 22 relaxations. r²SCAN relaxed the lowest forms, and every value and structure here is DFT's. In the crystal the plane's lattice and the cell's lean were held, and its height relaxed on the coarser mesh, so the traction at no opening isn't quite zero. The guest was given no moment of its own in its relaxations. In the guest's relaxations, the host's own atoms were given moments only on a face whose clean form has some. Proposed forms in which a layer peels off, or a whole dense plane of a clean face slides onto other sites, were left out, since in a metastable crystal they begin another phase. The slab's middle, with 8 of its atoms, was held as in the crystal. The rest was relaxed on 18 k-points, and the energy is on 49 k-points, with Methfessel–Paxton smearing of 0.16 eV and, where its faces differ, a dipole correction. A relaxation had that only if the slab has a gap and its two vacuum levels differ by over 1 eV. The closed cell has the same points in the plane, and its cut was opened by lengthening its third vector, with fewer points along that as it opens, which can move the curve's tail by up to 3% of the work. All values are from plane waves to 600 eV and the PAW datasets Mo_sv_GW and Ga_h. Stresses were corrected for the basis's Pulay stress. Moments, parallel on each face, were tried on any d elements among the atoms that lose bonds. A magnetic state is given if it's over 4 meV lower, so where moments are just setting in, a traction can be too high by a few per cent of the peak. PBEsol, RPBE and r²SCAN+rVV10 repeated the key energies, and the traction at r²SCAN's peak, as single points on its structures, strained to their own lattices, but for r²SCAN+rVV10, which is on r²SCAN's. The other functionals had the starting moments of r²SCAN's magnetic states, and tried no others. Bader's charges are from critic2. Neighbours are listed out to 3.33 Å, or to 1.22 times the nearest one's distance if that is more, and gaps are those on the k-mesh. There is no spin–orbit coupling, zero-point motion or temperature.", "known_errors": "On the cases calculated so far, the main method missed its check against published measurements, most of them taken from abstracts or at second hand: against solutes' measured enthalpies of segregation to elements' surfaces, the sign was right in 63 of 69. The size was off by 85% (0.33 eV) at the median of 30, and typically 1.7 times the measured one, and the order was right in 87% of the pairs whose measurements differ by over 30%. In a few tests, a finer k-mesh, a thicker slab or single points in a second code, our DFT code, moved a guest's change in the relaxed work by about 0.01 eV, or under 1% of its cell's work. A harder search of 9 random cases moved none by over 0.01 eV. Those forms are included, but a face, or a guest on a site, may have a lower one too. The changes in the rigid work and the traction depend far more on the guest's form, and on how it lies to the cut: with N in AlN, two equally low forms give the first as 0.0 and −1.0 eV. ", "doubts": ["Some of these results are doubtful; see the notes after them."], "change_in_the_relaxed_work_eV_per_guest": {"r2SCAN": -1.82, "PBEsol": -1.85, "RPBE": -1.77, "r2SCAN+rVV10": -1.86}, "agreement_on_that_change": "The methods agree on the sign. They span 0.09 eV, or 5% of their mean size.", "change_in_the_relaxed_work_percent": {"r2SCAN": -10.8, "PBEsol": -10.7, "RPBE": -11.8, "r2SCAN+rVV10": -10.0}, "change_in_the_rigid_work_eV_per_guest": {"r2SCAN": -2.07, "PBEsol": -1.97, "RPBE": -1.95, "r2SCAN+rVV10": -2.11}, "change_in_the_peak_traction_percent": {"r2SCAN": -7.9, "PBEsol": -6.6, "RPBE": -7.9, "r2SCAN+rVV10": -7.7}, "agreement_on_the_traction's_change": "The methods agree on the sign. They span 1.3 percentage points, or 17% of their mean size.", "relaxed_work_of_separation_J_per_m2": {"with_guests": {"r2SCAN": 6.07, "PBEsol": 6.33, "RPBE": 5.25, "r2SCAN+rVV10": 6.73}, "clean": {"r2SCAN": 6.81, "PBEsol": 7.08, "RPBE": 5.96, "r2SCAN+rVV10": 7.48}}, "peak_traction_GPa": {"with_guests": {"r2SCAN": 39.5, "PBEsol": 39.4, "RPBE": 34.2, "r2SCAN+rVV10": 41.1}, "clean": {"r2SCAN": 42.9, "PBEsol": 42.2, "RPBE": 37.1, "r2SCAN+rVV10": 44.6}}, "cut": {"bonds_broken_in_the_cell": "16 Mo–Mo of 2.73 Å, 8 Mo–Mo of 3.15 Å", "outermost_atoms": "4 Mo on both faces", "gap_between_its_atomic_planes_ang": 1.58}, "perfect_crystal_r2SCAN": {"space_group": "Im-3m (229)", "conventional_cell_to_which_the_indices_refer": {"a_ang": 3.151}, "atoms": [{"element": "Mo", "neighbours_ang": "8 Mo at 2.729, 6 Mo at 3.151", "bader_charge_e": 0.0}]}, "guest_in_the_crystal_r2SCAN": {"distance_from_the_cut's_middle_ang": 0.79, "neighbours_ang": "8 Mo at 2.757, 2 Mo at 3.100, 4 Mo at 3.151", "bader_charge_e": -0.22, "expansion_along_the_normal_on_the_coarser_mesh_ang": -0.01, "that_on_the_finer_mesh_estimated_from_its_remaining_stress_ang": -0.04, "starts_on_the_coarser_mesh": [{"start": "one of the search's", "ended": "as the one given"}], "structure": {"cell_ang": [[6.303, 0.0, 0.0], [0.0, 6.303, 0.0], [0.0, 0.0, 15.746]], "atoms_ang": ["Mo 1.558 -1.558 0.801", "Mo 3.151 -3.151 2.313", "Mo 4.727 -4.727 3.936", "Mo 6.303 -6.303 5.501", "Mo 7.878 -7.878 7.086", "Mo 9.454 -9.454 8.676", "Mo 11.030 -11.030 10.236", "Mo 12.606 -12.606 11.807", "Mo 14.163 -14.163 13.371", "Mo 1.558 1.558 0.801", "Mo 3.151 0.000 2.366", "Mo 4.727 -1.576 3.936", "Mo 6.303 -3.151 5.513", "Mo 7.878 -4.728 7.086", "Mo 9.454 -6.303 8.658", "Mo 11.030 -7.879 10.236", "Mo 12.606 -9.454 11.805", "Mo 14.163 -11.048 13.371", "Mo 15.757 -12.606 14.959", "Mo 4.745 -1.558 0.801", "Mo 6.303 -3.151 2.366", "Mo 7.879 -4.727 3.936", "Mo 9.454 -6.303 5.513", "Mo 11.031 -7.878 7.086", "Mo 12.606 -9.454 8.658", "Mo 14.182 -11.030 10.236", "Mo 15.757 -12.606 11.805", "Mo 17.350 -14.163 13.371", "Mo 18.908 -15.757 14.959", "Mo 4.745 1.558 0.801", "Mo 6.303 0.000 2.364", "Mo 7.879 -1.576 3.936", "Mo 9.454 -3.151 5.495", "Mo 11.031 -4.728 7.086", "Mo 12.606 -6.303 8.670", "Mo 14.182 -7.879 10.236", "Mo 15.757 -9.454 11.858", "Mo 17.350 -11.048 13.371", "Mo 18.908 -12.606 14.959", "Ga 15.757 -15.757 14.959"]}}, "guest_on_a_face_r2SCAN": {"face": "upper", "height_over_the_host's_outermost_atom_ang": 0.17, "neighbours_ang": "4 Mo at 2.719, 1 Mo at 3.108, 4 Mo at 3.156", "bader_charge_e": -0.31, "work_function_eV": {"upper_face": 3.78, "lower_face": 3.98}, "starts_on_the_coarser_mesh": [{"start": "one of the search's", "ended": "as the one given"}], "structure": {"cell_ang": [[6.303, 0.0, 0.0], [0.0, 6.303, 0.0], [0.0, 0.0, 26.7]], "atoms_ang": ["Mo 1.747 -1.399 6.360", "Mo 3.138 -3.165 7.794", "Mo 4.729 -4.727 9.407", "Mo 6.299 -6.308 10.965", "Mo 7.879 -7.879 12.553", "Mo 9.455 -9.455 14.128", "Mo 11.029 -11.028 15.727", "Mo 12.607 -12.605 17.236", "Mo 14.165 -14.158 18.902", "Mo 1.399 1.399 6.359", "Mo 3.159 0.007 7.797", "Mo 4.725 -1.579 9.408", "Mo 6.301 -3.154 10.960", "Mo 7.879 -4.727 12.553", "Mo 9.455 -6.303 14.128", "Mo 11.030 -7.879 15.727", "Mo 12.609 -9.452 17.249", "Mo 14.165 -11.047 18.905", "Mo 15.763 -12.599 20.251", "Mo 4.549 -1.755 6.363", "Mo 6.310 -3.145 7.797", "Mo 7.875 -4.732 9.406", "Mo 9.452 -6.305 10.960", "Mo 11.030 -7.879 12.553", "Mo 12.606 -9.455 14.128", "Mo 14.186 -11.026 15.729", "Mo 15.760 -12.603 17.249", "Mo 17.355 -14.159 18.902", "Mo 18.916 -15.752 20.251", "Mo 4.905 1.746 6.360", "Mo 6.294 -0.010 7.796", "Mo 7.879 -1.575 9.407", "Mo 9.452 -3.155 10.956", "Mo 11.030 -4.727 12.553", "Mo 12.606 -6.303 14.128", "Mo 14.184 -7.880 15.727", "Mo 15.760 -9.452 17.311", "Mo 17.357 -11.047 18.902", "Mo 18.909 -12.606 20.228", "Ga 15.764 -15.751 20.420"]}}, "clean_slab_r2SCAN": {"work_function_eV": 3.97, "largest_move_from_the_crystal's_sites_ang": 0.27, "gain_over_the_plane's_own_cell_by_reconstructing_J_per_m2": 0.15}, "rigid_opening_with_guests_r2SCAN": {"columns": ["opening_ang", "energy_J_per_m2", "traction_GPa", "largest_moment_muB"], "rows": ["0 | 0.0 | 0.55 | –", "0.25 | 0.422 | 28.6 | –", "0.45 | 1.1 | 37.7 | –", "0.65 | 1.879 | 39.5 | –", "0.9 | 2.838 | 36.4 | –", "1.4 | 4.374 | 25.0 | –", "2.2 | 5.743 | 11.1 | 0.56", "apart | 6.739 | – | 0.94"]}, "rigid_opening_clean_r2SCAN": {"columns": ["opening_ang", "energy_J_per_m2", "traction_GPa", "largest_moment_muB"], "rows": ["0 | 0.0 | -0.46 | –", "0.25 | 0.418 | 31.0 | –", "0.45 | 1.153 | 40.9 | –", "0.65 | 2.0 | 42.9 | –", "0.9 | 3.052 | 40.6 | –", "1.4 | 4.792 | 29.3 | –", "2.2 | 6.391 | 12.4 | 0.62", "apart | 7.573 | – | 0.74"]}, "notes_on_the_results": {"doubts": ["From either of two starts, a single point for PBEsol's value kept under half the moments of the state that it repeats, so it may be another magnetic state's.", "From either of two starts, a single point for RPBE's value kept under half the moments of the state that it repeats, so it may be another magnetic state's.", "r²SCAN gave the host's atoms at the faces moments of up to 0.94 μB, though the crystal isn't a magnet. It tends to overstate metals' magnetism."]}, "run_times": ["r²SCAN relaxation of the crystal, in VASP (1 atoms): 178 s on 16 vCPUs (AMD EPYC).", "a search of cuts and their faces on the learned potential PET-MAD (10 atoms): 68 s on 16 vCPUs (Intel Xeon).", "r²SCAN relaxation of a slab, in VASP (10 atoms): 504 s on 16 vCPUs (AMD EPYC).", "r²SCAN trial of moments, in VASP (10 atoms): 2,384 s on 16 vCPUs (AMD EPYC).", "r²SCAN relaxation of a slab, from a shake, in VASP (10 atoms): 1,091 s on 16 vCPUs (AMD EPYC).", "a search of faces in a wider cell on the learned potential PET-MAD (40 atoms): 252 s on 16 vCPUs (Intel Xeon).", "r²SCAN relaxation of a slab, in VASP, 3 runs (40 atoms): 1,081 to 4,843 s each on 32 vCPUs (AMD EPYC, Intel Xeon).", "r²SCAN trial of moments, in VASP (40 atoms): 6,161 s on 32 vCPUs (AMD EPYC).", "r²SCAN relaxation of a slab, from a shake, in VASP (40 atoms): 6,433 s on 32 vCPUs (AMD EPYC).", "a search of a guest's sites on the learned potential PET-MAD (40 atoms): 59 s on 16 vCPUs (Intel Xeon).", "r²SCAN single point of the closed cell, in VASP, 3 runs (40 atoms): 1,000 to 1,833 s each on 32 vCPUs (AMD EPYC).", "r²SCAN single point of a slab, in VASP, 4 runs (40 atoms): 3,921 to 7,979 s each on 32 vCPUs (AMD EPYC, Intel Xeon).", "r²SCAN single point of a partly opened cut, in VASP, 12 runs (40 atoms): 1,097 to 16,875 s each on 32 vCPUs (AMD EPYC, Intel Xeon).", "PBEsol relaxation of the crystal, in VASP (1 atoms): 78 s on 16 vCPUs (AMD EPYC).", "PBEsol single point of the closed cell, in VASP, 2 runs (40 atoms): 669 to 855 s each on 32 vCPUs (AMD EPYC, Intel Xeon).", "PBEsol single point of a slab, in VASP, 6 runs (40 atoms): 1,994 to 4,139 s each on 32 vCPUs (AMD EPYC).", "PBEsol single point of a partly opened cut, in VASP, 2 runs (40 atoms): 907 to 1,307 s each on 32 vCPUs (AMD EPYC, Intel Xeon).", "RPBE relaxation of the crystal, in VASP (1 atoms): 36 s on 16 vCPUs (AMD EPYC).", "RPBE single point of the closed cell, in VASP, 2 runs (40 atoms): 827 to 942 s each on 32 vCPUs (AMD EPYC, Intel Xeon).", "RPBE single point of a slab, in VASP, 6 runs (40 atoms): 1,734 to 5,102 s each on 32 vCPUs (AMD EPYC, Intel Xeon).", "RPBE single point of a partly opened cut, in VASP, 2 runs (40 atoms): 847 to 1,146 s each on 32 vCPUs (AMD EPYC, Intel Xeon).", "r²SCAN+rVV10 single point of the closed cell, in VASP, 2 runs (40 atoms): 1,224 to 1,599 s each on 32 vCPUs (AMD EPYC).", "r²SCAN+rVV10 single point of a slab, in VASP, 4 runs (40 atoms): 1,966 to 4,660 s each on 32 vCPUs (AMD EPYC, Intel Xeon).", "r²SCAN+rVV10 single point of a partly opened cut, in VASP, 2 runs (40 atoms): 1,623 to 2,120 s each on 32 vCPUs (AMD EPYC).", "r²SCAN relaxation of the crystal with its guest, in VASP (40 atoms): 2,725 s on 32 vCPUs (AMD EPYC)."]}